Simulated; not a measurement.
{"material": "amorphous Si₈₅Ti₈Mg₇ oxynitride with 33% N", "family": "silicate, aluminate and oxynitride glasses", "design": {"Al": 0, "Mg": 7, "Sr": 0, "La": 0, "Y": 0, "Sc": 0, "Ta": 0, "Ti": 8, "nitrogen": 33}, "nominal_atomic_percent": {"Si": 32.0, "Ti": 3.01, "Mg": 2.63, "O": 41.78, "N": 20.58}, "method": "One small cell of this glass, which a learned potential quenched from the melt. r²SCAN in the DFT code relaxed the atoms without spin, in a cell whose volume the potential had set, and HSE06 was run on the result. A gap lies between a cell's highest filled and lowest empty levels at Γ, so tail and defect states count. The formation energy is from the elements' crystals and O₂ and N₂ molecules, with no correction. The quench is many orders of magnitude faster than any real melt's, and the glass has no hydrogen or pores, so a deposited film may be denser or lighter. This composition may crystallise, unmix or lose nitrogen when it is really melted.", "check_against_measurements": "None of these values has been checked against measurements.", "atoms_in_the_cell": {"Mg": 2, "N": 16, "O": 32, "Si": 25, "Ti": 2}, "shows_crystalline_order": false, "formation_energy_ev_per_atom": -2.221, "r2scan_gap_ev": 2.677, "hse06_gap_ev": 3.86, "relaxation": {"converged": true, "steps": 6, "energy_change_ev": -0.134, "largest_force_left_ev_per_angstrom": 0.031}, "structure_from_the_learned_potential": {"cubic_cell_side_angstrom": 9.971, "positions_angstrom": {"Mg": [[7.691, 0.889, 6.736], [9.542, 8.084, 5.366]], "N": [[1.033, 7.841, 0.726], [0.035, 8.296, 3.271], [9.806, 4.687, 6.376], [0.48, 6.299, 8.013], [4.215, 1.879, 7.493], [2.55, 4.109, 7.173], [5.247, 4.871, 6.097], [5.951, 8.754, 2.875], [0.962, 0.542, 4.656], [3.83, 0.586, 5.046], [5.025, 1.997, 0.141], [2.534, 5.823, 5.455], [2.122, 2.965, 1.912], [4.773, 1.907, 2.601], [6.838, 3.866, 1.378], [3.997, 8.214, 0.634]], "O": [[6.909, 1.918, 8.075], [8.276, 8.645, 1.332], [3.494, 3.266, 4.716], [9.486, 3.495, 1.422], [0.203, 3.392, 3.903], [4.772, 7.544, 5.351], [5.518, 4.774, 3.5], [8.691, 4.643, 9.283], [5.531, 4.15, 8.591], [4.17, 9.164, 7.812], [7.463, 5.729, 7.408], [2.646, 9.624, 2.637], [1.49, 1.55, 7.261], [7.154, 1.016, 1.526], [7.78, 4.216, 4.813], [3.728, 7.072, 3.082], [4.095, 4.593, 1.165], [2.395, 0.313, 0.247], [5.84, 6.447, 1.518], [8.146, 0.126, 3.694], [8.91, 6.086, 1.537], [9.402, 9.717, 6.65], [9.142, 2.127, 5.92], [2.312, 8.339, 4.987], [2.627, 2.918, 9.466], [0.121, 1.159, 2.295], [7.672, 7.646, 5.292], [1.693, 5.298, 0.279], [6.057, 9.914, 6.204], [5.926, 2.502, 4.915], [2.707, 7.193, 8.602], [5.257, 6.773, 8.34]], "Si": [[1.392, 5.33, 6.756], [0.382, 0.981, 6.199], [2.415, 8.901, 1.098], [3.345, 7.117, 4.691], [4.485, 2.026, 4.261], [6.179, 4.136, 4.842], [9.536, 7.636, 1.77], [4.151, 7.875, 8.846], [1.405, 6.687, 9.429], [9.235, 3.626, 5.194], [4.892, 7.671, 2.033], [2.482, 9.797, 4.295], [8.434, 4.59, 0.932], [0.52, 2.748, 2.413], [5.514, 2.487, 8.549], [7.33, 9.578, 2.297], [2.664, 2.559, 7.847], [5.544, 4.897, 1.871], [8.987, 5.328, 7.825], [9.802, 0.014, 3.407], [3.567, 4.462, 5.823], [6.068, 2.212, 1.46], [5.868, 5.418, 7.63], [2.613, 4.08, 0.728], [4.518, 0.362, 6.705]], "Ti": [[3.402, 1.614, 1.138], [6.243, 8.5, 4.874]]}}, "structure_relaxed_by_dft": {"cubic_cell_side_angstrom": 9.971, "positions_angstrom": {"Mg": [[7.719, 0.846, 6.857], [9.536, 8.123, 5.358]], "N": [[1.019, 7.848, 0.719], [0.047, 8.27, 3.273], [9.8, 4.641, 6.403], [0.461, 6.302, 7.993], [4.244, 1.903, 7.475], [2.537, 4.099, 7.164], [5.243, 4.841, 6.109], [5.938, 8.772, 2.871], [0.95, 0.505, 4.669], [3.829, 0.584, 5.04], [5.054, 1.965, 0.115], [2.559, 5.819, 5.462], [2.09, 2.986, 1.888], [4.753, 1.907, 2.58], [6.817, 3.878, 1.367], [3.985, 8.21, 0.624]], "O": [[6.941, 2.006, 8.076], [8.28, 8.65, 1.335], [3.479, 3.27, 4.706], [9.452, 3.488, 1.458], [0.2, 3.344, 3.931], [4.82, 7.519, 5.313], [5.519, 4.786, 3.504], [8.704, 4.625, 9.284], [5.524, 4.18, 8.616], [4.18, 9.185, 7.806], [7.461, 5.738, 7.419], [2.64, 9.591, 2.658], [1.506, 1.547, 7.253], [7.168, 1.033, 1.525], [7.777, 4.18, 4.83], [3.716, 7.078, 3.07], [4.082, 4.582, 1.18], [2.401, 0.327, 0.291], [5.829, 6.451, 1.522], [8.145, 0.082, 3.691], [8.905, 6.086, 1.509], [9.423, 9.701, 6.7], [9.135, 2.091, 5.96], [2.34, 8.326, 5.026], [2.688, 2.933, 9.462], [0.133, 1.136, 2.298], [7.661, 7.689, 5.274], [1.717, 5.324, 0.211], [6.081, 9.951, 6.221], [5.909, 2.494, 4.882], [2.68, 7.245, 8.558], [5.226, 6.785, 8.325]], "Si": [[1.386, 5.323, 6.754], [0.387, 0.962, 6.213], [2.406, 8.901, 1.11], [3.371, 7.116, 4.687], [4.469, 2.032, 4.241], [6.169, 4.12, 4.837], [9.53, 7.632, 1.766], [4.134, 7.894, 8.833], [1.398, 6.727, 9.401], [9.223, 3.576, 5.214], [4.89, 7.686, 2.031], [2.478, 9.774, 4.311], [8.418, 4.579, 0.93], [0.51, 2.729, 2.42], [5.529, 2.522, 8.545], [7.323, 9.583, 2.285], [2.688, 2.55, 7.839], [5.531, 4.906, 1.872], [8.98, 5.308, 7.832], [9.803, 9.954, 3.401], [3.567, 4.447, 5.829], [6.066, 2.213, 1.457], [5.861, 5.428, 7.636], [2.596, 4.105, 0.729], [4.536, 0.379, 6.692]], "Ti": [[3.416, 1.646, 1.099], [6.251, 8.546, 4.86]]}}, "run_times": ["a learned potential's quench at 7 K/ps in LAMMPS, 4 melts to a run, 4 runs (398 to 399 atoms): 6,511 to 6,558 s each on 4 vCPUs (Intel Xeon).", "a learned potential's quench of 6 small cells in LAMMPS (77 atoms): 282 s on 4 vCPUs (Intel Xeon).", "r²SCAN relaxation, 6 runs (77 to 80 atoms): 29 to 76 s each on 16 vCPUs (AMD EPYC, Intel Xeon).", "r²SCAN single point, 6 runs (77 to 80 atoms): 6 to 13 s each on 16 vCPUs (AMD EPYC, Intel Xeon).", "HSE06 single point, 6 runs (77 to 80 atoms): 12 to 34 s each on 16 vCPUs (AMD EPYC, Intel Xeon)."]}